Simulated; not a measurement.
{"series": "Adsorption of compounds of Al on bare C54-TiSi₂(001)", "what_changes": "the ligands", "about": "These values are gathered from the members' own records, and the series may have further members that aren't given here. A pair of members is compared in the methods that have both. The methods disagree on it if two put it in opposite orders, each by more than any stated margin, and it's otherwise too close to tell if one is within that margin. Signs are counted likewise. A percentage is null where the mean size is within the margin. Agreement between methods doesn't show that they're right.", "quantities": [{"quantity": "adsorption energy, in eV", "methods_and_checks": ["Plane-wave PAW DFT, with one adsorbate in a periodic slab's cell. A learned potential proposed the poses, r²SCAN+rVV10 relaxed the best, and the other functionals took its lowest structure, which they relaxed again on metals and left as it was elsewhere, so another form may be lower in them. Each value is for the lowest structure found in which the adsorbate stays whole, counted from the clean slab and the free adsorbate, and is negative for binding. A member that reacted in every start, or in effect in its lowest structure, is missing. Reactions weren't searched for and no barrier was calculated, so a member with no remark on a lower product may be only metastable too. Members can also differ in their cell, as each one's coverage shows, and unlike surfaces in their slab's thickness and in how fully they're ended."], "members": [{"member": "AlCl3", "note": "0.6 per nm²; Cl bonded to the surface's Ti at 2.47 Å, with 2 Si–Si and 2 Si–Ti bonds of the slab opened; counted from a metastable form of the clean slab; counted from the monomer, though its vapour can be largely dimers; the search also met a lower product of a reaction, at -3.14 eV in r²SCAN+rVV10; its class is unchecked against measurements", "r²SCAN+rVV10": -3.02, "rev-vdW-DF2": -2.84, "optB88-vdW": -2.94}, {"member": "AlMeCl2", "note": "0.6 per nm²; Cl bonded to the surface's Ti at 2.53 Å; counted from a metastable form of the clean slab; counted from the monomer, though its vapour can be largely dimers; the search also met a lower product of a reaction, at -2.73 eV in r²SCAN+rVV10; its class is unchecked against measurements", "r²SCAN+rVV10": -2.61, "rev-vdW-DF2": -2.49, "optB88-vdW": -2.56}, {"member": "AlHMe2", "note": "0.6 per nm²; H bonded to the surface's Ti at 1.80 Å; counted from a metastable form of the clean slab; counted from the monomer, though its vapour can be largely dimers; the search also met a lower product of a reaction, at -2.34 eV in r²SCAN+rVV10; its class is unchecked against measurements", "r²SCAN+rVV10": -2.25, "rev-vdW-DF2": -2.03}, {"member": "AlMe2Cl", "note": "0.6 per nm²; Cl bonded to the surface's Ti at 2.53 Å; counted from a metastable form of the clean slab; counted from the monomer, though its vapour can be largely dimers; the search also met a lower product of a reaction, at -2.40 eV in r²SCAN+rVV10; its class is unchecked against measurements", "r²SCAN+rVV10": -2.2, "rev-vdW-DF2": -2.06}, {"member": "AlMe3", "note": "0.6 per nm²; C bonded to the surface's Ti at 2.35 Å, with 2 Si–Si and 2 Si–Ti bonds of the slab opened; counted from a metastable form of the clean slab; counted from the monomer, though its vapour can be largely dimers; its class is unchecked against measurements", "r²SCAN+rVV10": -1.95, "rev-vdW-DF2": -1.71}, {"member": "AlH3(NMe3)", "note": "0.6 per nm²; H bonded to the surface's Ti at 1.85 Å; counted from a metastable form of the clean slab; its class is unchecked against measurements", "r²SCAN+rVV10": -2.32, "rev-vdW-DF2": -2.14}, {"member": "AlMe2(OiPr)", "note": "0.6 per nm²; O bonded to the surface's Ti at 2.08 Å, with 2 Si–Si and 2 Si–Ti bonds of the slab opened; counted from a metastable form of the clean slab; counted from the monomer, though its vapour can be largely dimers; its class is unchecked against measurements", "r²SCAN+rVV10": -2.68, "rev-vdW-DF2": -2.41}, {"member": "AlEt3", "note": "0.6 per nm²; C bonded to the surface's Ti at 2.46 Å; counted from a metastable form of the clean slab; counted from the monomer, though its vapour can be largely dimers; its class is unchecked against measurements", "r²SCAN+rVV10": -2.25, "rev-vdW-DF2": -2.1}, {"member": "Al(NMe2)3", "note": "0.6 per nm²; N bonded to the surface's Ti at 2.26 Å; counted from a metastable form of the clean slab; counted from the monomer, though its vapour can be largely dimers; its class is unchecked against measurements", "r²SCAN+rVV10": -3.09, "rev-vdW-DF2": -2.93}], "agreement": {"margin": 0.05, "all methods": {"on_each_member's_sign": {"agree": 9, "disagree": 0}, "on_each_pair's_order": {"agree": 31, "disagree": 1, "too_close_to_tell": 4}}, "rev-vdW-DF2 against r²SCAN+rVV10": {"on_each_member's_sign": {"agree": 9, "disagree": 0}, "on_each_pair's_order": {"agree": 31, "disagree": 1, "too_close_to_tell": 4}, "mean_difference": 0.184, "mean_absolute_difference_as_percent_of_the_mean_size": 7.4, "mean_absolute_difference_in_changes_between_members_as_percent_of_their_mean_size": 12.9}, "optB88-vdW against r²SCAN+rVV10": {"on_each_member's_sign": {"agree": 2, "disagree": 0}, "on_each_pair's_order": {"agree": 1, "disagree": 0}, "mean_difference": 0.065, "mean_absolute_difference_as_percent_of_the_mean_size": 2.3, "mean_absolute_difference_in_changes_between_members_as_percent_of_their_mean_size": 7.3}}}]}